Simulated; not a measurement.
{"material": "R-3m Bi(01-12) on Immm Li₂PdO₂(011)", "family": "metals on semiconductors and insulators", "design": {"substrate": "Li2PdO2", "film": "Bi", "fit": 1}, "method": "One abrupt interface between two stoichiometric slabs in vacuum, at 0 K, with the film strained to the substrate. Indices are on the axes of each space group's standard setting. Each crystal was relaxed beforehand in r²SCAN+rVV10 in VASP. The learned potential PET-MAD ranked its faces and endings, and with D3 chose the arrangement, and but for magnetic metals and some other magnets set the film's thinning and inner displacements and each slab's far face, which DFT holds as they are. r²SCAN+rVV10 in our DFT code (PAW, 480 eV, dipole correction) relaxed up to 6 Å on each side of the interface, and the same atoms of each slab alone, for up to three pairs of endings. The values are those of the pair with the highest work of separation less the cost of its two cuts, which is the potential's less what the bare slabs gain in DFT. Band edges are those of the unstrained bulk crystals in HSE06, plus any spin–orbit shift from r²SCAN in VASP, lined up by the atoms' potentials in each slab's middle, and followed to the interface along any field there.", "check_against_measurements": {"summary": "The barriers were compared with published measurements on 249 pairs, whatever face was measured and with a pair's two barriers related by its measured gap, and were 0.45 eV off for electrons and 0.53 for holes (root mean square), with the largest misses on wide gaps. Their differences between two substrates under one metal beat predicting none, though for electrons only narrowly without the gaps of over 5 eV, but those between two metals on one substrate didn't: they were 0.44 eV off against 0.38, though 70% of those measured at 0.2 eV or more had the right sign. The works were compared with those of 62 pairs, mostly from liquid drops on ceramics or glass and then raised by 28% (the median by which the solid metals' calculated surface energies exceed their liquids' measured surface tensions), and were 0.76 J/m² too high on average, most of all on nitrides, SiC and diamond, and their differences were worse than predicting none (1.04 against 0.54 J/m²). The dipole is unchecked. Where two metals' barriers were calculated to differ by 0.65 eV or more, the measured difference was typically a third of that, so a ranking of metals is the calculation's, and may not hold in real contacts. The 25 electron barriers that were calculated at 0.6 eV or less, with 1.5 eV or more for holes, were 0.5 eV too low on average. About a fifth of the library was added after this comparison: most of its magnets, ordered alloys and semimetals, every crystal of over 24 atoms, and those with Pr, Nd or a noble gas. Eleven electron barriers with those metals, seven of them Cr's, were then 0.77 eV off, or 0.43 without Cr on BN, which was 2.2 eV too low. Three more were stopped unfinished.", "properties": {"electron barrier": {"bar": "missed, with an error in a change of substrate of 0.63 eV, against a bar of 0.40 and 1.31 for predicting no change", "least_change_taken_as_resolved": "0.65 eV"}, "hole barrier": {"bar": "missed, with an error in a change of substrate of 0.80 eV, against a bar of 0.40 and 1.71 for predicting no change", "least_change_taken_as_resolved": "0.8 eV"}}, "failed": {"a barrier's change between two metals on one substrate": "an error of 0.44 eV, against a bar of 0.40 and 0.38 for predicting no change", "work of separation": "an error in a change of 1.04 J/m², against a bar of 0.45 and 0.54 for predicting no change"}}, "known_limit": "Against measurements of liquid metals on crystals with a gap, this method's works of separation did worse than predicting no change. They are those of ideal, clean faces, and can be many times the measured ones, above all on diamond, SiC and nitrides. Our DFT code often warns that a k-mesh, which is shifted off Γ, lacks the crystal's symmetry. For 107 bulk crystals with that warning, the HSE06 gaps were within 0.1 eV of VASP's. Its effect on the slabs is untested.", "warnings": ["So thin a slab of Bi(01-12) tends to pair its four planes into two bilayers, and then lacks the bulk's interior.", "Nothing tests how far the two crystals would react in time, or whether this interface could be grown. Other faces, endings or oxygen contents can give very different values."], "caution": "Some of these results are doubtful; see the notes after them.", "substrate": {"formula": "Li2PdO2", "space_group": "Immm", "lattice_lengths_A": [2.988, 3.732, 9.159], "face": "(011)", "cells_in_the_ending": 1, "outer_planes_before_relaxing": "Li, O at 0.5 Å, Pd at 1.0 Å, O at 1.6 Å", "on_the_relaxed_bare_face": "each element's outermost atom lies at a depth of 0.0 Å for Li, 0.4 Å for O and 0.9 Å for Pd", "hse06_gap_eV": 3.25, "r2scan_rvv10_gap_without_spin_orbit_coupling_eV": 1.61, "spin_orbit_coupling_included": true, "bare_ionisation_energy_eV": 4.93, "bare_electron_affinity_eV": 1.68}, "film": {"formula": "Bi", "space_group": "R-3m", "lattice_lengths_A": [4.524, 4.524, 12.052], "face": "(01-12)", "cells_in_the_ending": 1, "outer_planes_before_relaxing": "Bi₂, Bi₂ at 3.4 Å", "note": "The lattice lengths are the unstrained crystal's, and the bare levels the strained film's.", "bare_work_function_eV": 4.06}, "fit": "2 cells of Bi(01-12) on 3 of Li₂PdO₂(011), with [2-201] along [31-1], in 44.3 Å² and 121 atoms; the film is strained by +3.2% and −0.9% in the plane and −0.4% along its normal", "values": {"electron_barrier_eV": 1.48, "hole_barrier_eV": 1.77, "work_of_separation_J_per_m2": 0.51, "shortest_distance_across_A": 3.02, "interface_dipole_eV": 0.9}, "standard_errors": {"electron_barrier_eV": 0.06, "hole_barrier_eV": 0.06, "interface_dipole_eV": 0.06}, "definitions": {"electron_barrier_eV": "The substrate's conduction edge less the Fermi level.", "hole_barrier_eV": "The Fermi level less the substrate's valence edge.", "work_of_separation_J_per_m2": "The energy to part the interface into two relaxed slabs, with the film still strained.", "shortest_distance_across_A": "The shortest distance between an atom of the substrate and one of the film.", "interface_dipole_eV": "How far joining raises the film's levels against the substrate's, from where a common vacuum level puts them.", "standard_errors": "Rough allowances for tied endings, a field in a slab, charge in r²SCAN's bands or a semimetal's gap on the k-mesh. They aren't statistical, and leave out the method's own error."}, "search": ["the learned potential PET-MAD, with D3's dispersion, relaxed 32 placings, and has a work of separation of 0.61 J/m² for this one", "Li₂PdO₂ ends, before relaxing and in one cell of its face, in Li, O at 0.5 Å, Pd at 1.0 Å, O at 1.6 Å", "Bi ends, before relaxing and in one cell of its face, in Bi₂, Bi₂ at 3.4 Å"], "other_endings": [], "bonding": "shortest distance across 3.02 Å (Bi–Li, the film's atom first); contacts within 1.17 times their covalent radii and 0.7 Å of both atoms' shortest: Bi–Li 6.8 per nm² at 3.02–3.09 Å", "structure": {"cell_A": [[4.483, 4.945, 0.0], [-4.483, 4.945, 0.0], [0.0, 0.0, 48.0]], "symbols": "Li O Pd O Li Li O Pd O Li Li O Pd O Li Li O Pd O Li Li O Pd O Li Li O Pd O Li Li O Pd O Li Li O Pd O Li Li O Pd O Li Li O Pd O Li Li O Pd O Li Li O Pd O Li Li O Pd O Li Li O Pd O Li Li O Pd O Li Li O Pd O Li Li O Pd O Li Li O Pd O Li Li O Pd O Li Li O Pd O Li Li O Pd O Li Bi Bi Bi Bi Bi Bi Bi Bi Bi Bi Bi Bi Bi Bi Bi Bi", "substrate_atoms": 105, "positions_from_the_learned_potential_A": [[0.01, 6.11, 6.67], [1.5, 7.2, 7.09], [0.0, 8.5, 7.58], [-2.99, 4.85, 8.08], [1.5, 6.08, 8.65], [-2.98, 4.5, 9.98], [1.5, 5.76, 10.51], [0.0, 7.04, 11.02], [-2.99, 3.38, 11.53], [-0.0, 9.58, 12.04], [1.49, 8.03, 13.43], [-0.0, 9.29, 13.94], [0.0, 5.63, 14.46], [1.49, 6.92, 14.99], [-0.0, 8.18, 15.5], [1.49, 6.63, 16.88], [-0.0, 7.89, 17.4], [-2.99, 4.22, 17.92], [1.49, 5.51, 18.44], [-0.0, 6.77, 18.96], [1.49, 5.22, 20.34], [-0.0, 6.48, 20.85], [1.49, 7.76, 21.38], [0.0, 9.05, 21.9], [-0.0, 5.36, 22.41], [0.0, 8.76, 23.8], [-0.0, 5.07, 24.31], [1.49, 6.35, 24.81], [-0.0, 7.64, 25.33], [-2.99, 3.94, 25.86], [0.0, 7.32, 27.19], [-2.99, 3.6, 27.76], [-1.5, 4.87, 28.3], [-0.0, 6.18, 28.72], [1.51, 7.31, 29.18], [-2.98, 6.11, 6.67], [-1.49, 7.2, 7.09], [1.5, 3.56, 7.58], [2.99, 4.85, 8.08], [-1.49, 6.08, 8.65], [2.99, 4.5, 9.98], [-1.49, 5.76, 10.51], [1.49, 2.1, 11.02], [2.99, 3.38, 11.53], [1.49, 4.64, 12.04], [-1.49, 8.03, 13.43], [1.49, 4.35, 13.94], [-2.99, 5.63, 14.46], [-1.49, 6.92, 14.99], [1.49, 3.23, 15.5], [-1.49, 6.63, 16.88], [1.49, 2.94, 17.4], [2.99, 4.22, 17.92], [-1.49, 5.51, 18.44], [1.49, 1.82, 18.96], [-1.49, 5.22, 20.34], [-2.99, 6.48, 20.85], [-1.49, 7.76, 21.38], [1.49, 4.1, 21.9], [-2.99, 5.36, 22.41], [1.49, 3.81, 23.8], [-2.99, 5.07, 24.31], [-1.5, 6.35, 24.82], [1.49, 2.7, 25.33], [2.99, 3.94, 25.86], [1.49, 2.38, 27.19], [2.99, 3.59, 27.76], [-0.01, 9.82, 28.27], [-2.99, 6.18, 28.72], [-1.5, 7.28, 29.19], [3.0, 6.11, 6.67], [0.0, 2.25, 7.09], [-1.49, 3.56, 7.58], [0.0, 4.85, 8.08], [0.0, 1.14, 8.65], [0.0, 4.5, 9.98], [0.0, 0.81, 10.51], [-1.49, 2.1, 11.02], [0.0, 3.38, 11.53], [-1.49, 4.64, 12.04], [0.0, 3.09, 13.43], [-1.49, 4.35, 13.94], [2.99, 5.63, 14.46], [0.0, 1.97, 14.99], [-1.49, 3.23, 15.5], [0.0, 1.68, 16.88], [-1.49, 2.94, 17.4], [-0.0, 4.22, 17.92], [0.0, 0.56, 18.44], [-1.49, 1.82, 18.96], [0.0, 0.27, 20.34], [2.99, 6.48, 20.85], [0.0, 2.82, 21.38], [-1.49, 4.1, 21.9], [2.99, 5.36, 22.41], [-1.49, 3.81, 23.8], [2.99, 5.07, 24.31], [-0.0, 1.41, 24.81], [-1.5, 2.7, 25.32], [0.0, 3.94, 25.86], [-1.49, 2.36, 27.18], [-0.01, 3.6, 27.76], [1.49, 4.88, 28.27], [2.98, 6.18, 28.71], [-0.02, 2.36, 29.18], [0.75, 6.24, 41.33], [-1.49, 3.34, 41.3], [-1.49, 3.7, 38.25], [0.75, 5.78, 38.27], [0.76, 1.47, 34.82], [-1.48, 3.54, 34.69], [-1.48, 3.99, 31.62], [0.76, 6.03, 31.81], [0.75, 1.3, 41.33], [2.99, 3.34, 41.3], [2.99, 3.7, 38.25], [0.75, 0.84, 38.27], [0.76, 6.42, 34.82], [3.0, 3.54, 34.76], [3.0, 4.0, 31.74], [0.77, 1.09, 31.81]], "relaxed_positions_A": [[0.01, 6.11, 6.67], [1.5, 7.2, 7.09], [0.0, 8.5, 7.58], [-2.99, 4.85, 8.08], [1.5, 6.08, 8.65], [-2.98, 4.5, 9.98], [1.5, 5.76, 10.51], [0.0, 7.04, 11.02], [-2.99, 3.38, 11.53], [0.0, 9.58, 12.04], [1.49, 8.03, 13.43], [0.0, 9.29, 13.94], [0.0, 5.63, 14.46], [1.49, 6.92, 14.99], [0.0, 8.18, 15.5], [1.49, 6.63, 16.88], [0.0, 7.89, 17.4], [-2.99, 4.22, 17.92], [1.49, 5.51, 18.44], [0.0, 6.77, 18.96], [1.49, 5.22, 20.34], [0.0, 6.48, 20.85], [1.49, 7.76, 21.38], [0.0, 9.05, 21.9], [0.0, 5.36, 22.41], [0.0, 8.76, 23.8], [0.0, 5.07, 24.31], [1.49, 6.35, 24.82], [-0.0, 7.64, 25.34], [-2.99, 3.95, 25.87], [0.0, 7.32, 27.21], [-2.99, 3.61, 27.76], [-1.49, 4.89, 28.29], [0.0, 6.19, 28.76], [1.51, 7.33, 29.21], [-2.98, 6.11, 6.67], [-1.49, 7.2, 7.09], [1.5, 3.56, 7.58], [2.99, 4.85, 8.08], [-1.49, 6.08, 8.65], [2.99, 4.5, 9.98], [-1.49, 5.76, 10.51], [1.49, 2.1, 11.02], [2.99, 3.38, 11.53], [1.49, 4.64, 12.04], [-1.49, 8.03, 13.43], [1.49, 4.35, 13.94], [-2.99, 5.63, 14.46], [-1.49, 6.92, 14.99], [1.49, 3.23, 15.5], [-1.49, 6.63, 16.88], [1.49, 2.94, 17.4], [2.99, 4.22, 17.92], [-1.49, 5.51, 18.44], [1.49, 1.82, 18.96], [-1.49, 5.22, 20.34], [-2.99, 6.48, 20.85], [-1.49, 7.76, 21.38], [1.49, 4.1, 21.9], [-2.99, 5.36, 22.41], [1.49, 3.81, 23.8], [-2.99, 5.07, 24.31], [-1.49, 6.35, 24.82], [1.49, 2.69, 25.34], [2.99, 3.95, 25.87], [1.49, 2.38, 27.21], [2.99, 3.6, 27.77], [-0.0, 9.84, 28.29], [-2.99, 6.19, 28.76], [-1.49, 7.3, 29.22], [3.0, 6.11, 6.67], [0.0, 2.25, 7.09], [-1.49, 3.56, 7.58], [0.0, 4.85, 8.08], [0.0, 1.14, 8.65], [0.0, 4.5, 9.98], [0.0, 0.81, 10.51], [-1.49, 2.1, 11.02], [0.0, 3.38, 11.53], [-1.49, 4.64, 12.04], [0.0, 3.09, 13.43], [-1.49, 4.35, 13.94], [2.99, 5.63, 14.46], [0.0, 1.97, 14.99], [-1.49, 3.23, 15.5], [0.0, 1.68, 16.88], [-1.49, 2.94, 17.4], [0.0, 4.22, 17.92], [0.0, 0.56, 18.44], [-1.49, 1.82, 18.96], [0.0, 0.27, 20.34], [2.99, 6.48, 20.85], [0.0, 2.82, 21.38], [-1.49, 4.1, 21.9], [2.99, 5.36, 22.41], [-1.49, 3.81, 23.8], [2.99, 5.07, 24.31], [0.0, 1.41, 24.82], [-1.49, 2.69, 25.33], [0.0, 3.95, 25.87], [-1.49, 2.37, 27.2], [-0.0, 3.61, 27.77], [1.5, 4.89, 28.29], [2.99, 6.2, 28.74], [-0.02, 2.38, 29.21], [0.76, 6.32, 41.39], [-1.48, 3.42, 41.35], [-1.48, 3.78, 38.31], [0.76, 5.86, 38.32], [0.76, 1.43, 34.93], [-1.48, 3.5, 34.76], [-1.48, 3.98, 31.66], [0.76, 5.99, 31.88], [0.76, 1.38, 41.39], [3.0, 3.42, 41.35], [3.0, 3.78, 38.31], [0.76, 0.92, 38.32], [0.77, 6.38, 34.93], [3.0, 3.49, 34.82], [3.0, 3.98, 31.76], [0.76, 1.05, 31.88]], "largest_force_eV_per_A": 0.013}, "notes_on_the_results": {"warnings": ["Bi has few states at its Fermi level, which its faces, strain or doping can therefore move, and it's calculated without spin–orbit coupling. On this k-mesh its slab shows a gap of 0.11 eV, within which that level is unsure, and the standard errors allow half of it."]}, "run_times": ["structure search with the learned potential PET-MAD and D3 (121 atoms): 186 s on 16 vCPUs (AMD EPYC).", "r²SCAN+rVV10 potentials and edges of a bulk crystal in our DFT code (5 atoms): 11 s on 16 vCPUs (Intel Xeon).", "HSE06 band edges of a bulk crystal in our DFT code (5 atoms): 6 s on 16 vCPUs (AMD EPYC).", "r²SCAN+rVV10 relaxation of a slab in our DFT code, 3 runs (16 to 121 atoms): 24 to 459 s each on 16 vCPUs (AMD EPYC).", "r²SCAN+rVV10 single point of a slab in our DFT code, 2 runs (105 to 121 atoms): 135 to 455 s each on 60 vCPUs (AMD EPYC, Intel Xeon).", "r²SCAN+rVV10 single point of a slab in our DFT code (16 atoms): 45 s on 16 vCPUs (AMD EPYC)."]}